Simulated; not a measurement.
{"material": "amorphous Si₉₀Al₁₀ oxide", "family": "silicate, aluminate and oxynitride glasses", "design": {"Al": 10, "Mg": 0, "Sr": 0, "La": 0, "Y": 0, "Sc": 0, "Ta": 0, "Ti": 0, "nitrogen": 0}, "nominal_atomic_percent": {"Si": 30.51, "Al": 3.39, "O": 66.1}, "method": "One small cell of this glass, which a learned potential quenched from the melt. r²SCAN in the DFT code relaxed the atoms without spin, in a cell whose volume the potential had set, and HSE06 was run on the result. A gap lies between a cell's highest filled and lowest empty levels at Γ, so tail and defect states count. The formation energy is from the elements' crystals and O₂ and N₂ molecules, with no correction. The quench is many orders of magnitude faster than any real melt's, and the glass has no hydrogen or pores, so a deposited film may be denser or lighter. This composition may crystallise or unmix when it is really melted.", "check_against_measurements": "None of these values has been checked against measurements.", "atoms_in_the_cell": {"Al": 2, "O": 53, "Si": 25}, "shows_crystalline_order": false, "formation_energy_ev_per_atom": -2.909, "r2scan_gap_ev": 5.171, "hse06_gap_ev": 6.276, "relaxation": {"converged": true, "steps": 7, "energy_change_ev": -0.1, "largest_force_left_ev_per_angstrom": 0.049}, "structure_from_the_learned_potential": {"cubic_cell_side_angstrom": 10.673, "positions_angstrom": {"Al": [[4.049, 9.42, 7.285], [9.562, 8.039, 2.14]], "O": [[0.509, 5.374, 4.91], [0.372, 8.228, 0.681], [2.111, 1.26, 6.272], [0.651, 3.251, 6.424], [2.882, 4.336, 5.77], [9.475, 9.471, 8.269], [7.745, 4.706, 0.937], [4.396, 8.362, 8.602], [9.701, 6.362, 1.074], [10.232, 3.882, 1.692], [6.179, 10.492, 4.005], [3.311, 9.226, 0.06], [0.453, 10.498, 10.141], [10.529, 1.581, 2.821], [8.037, 8.35, 10.1], [3.43, 10.647, 4.392], [1.256, 5.847, 10.303], [2.462, 9.38, 6.504], [5.241, 8.871, 6.154], [5.662, 8.186, 0.38], [1.466, 3.371, 3.668], [8.986, 6.509, 5.662], [3.05, 4.011, 10.246], [5.143, 5.0, 7.306], [1.803, 2.331, 8.826], [0.763, 10.409, 4.56], [2.744, 5.615, 8.093], [7.599, 4.233, 8.834], [3.725, 6.586, 10.398], [8.965, 0.96, 9.804], [4.634, 8.326, 3.733], [10.599, 1.03, 7.738], [1.884, 10.466, 1.642], [9.959, 7.047, 9.118], [4.543, 0.405, 7.432], [8.791, 0.325, 4.255], [5.94, 2.623, 7.537], [7.076, 0.609, 6.342], [8.893, 5.304, 3.357], [6.427, 6.807, 5.231], [3.844, 6.662, 5.756], [1.527, 2.533, 1.007], [4.481, 10.488, 2.066], [7.954, 8.929, 5.379], [3.451, 1.265, 0.014], [7.135, 2.336, 0.212], [7.153, 10.429, 0.706], [7.737, 7.532, 7.608], [10.15, 9.864, 2.192], [5.521, 4.143, 9.869], [10.3, 7.466, 3.558], [6.592, 0.513, 8.956], [7.863, 8.232, 1.968]], "Si": [[7.729, 7.452, 5.973], [7.111, 8.794, 0.675], [4.685, 9.973, 3.601], [4.313, 8.082, 10.157], [3.65, 5.397, 6.75], [2.172, 10.538, 5.435], [8.754, 8.088, 8.706], [0.608, 9.853, 0.921], [7.453, 10.418, 5.017], [5.012, 7.633, 5.183], [1.384, 4.044, 5.185], [9.886, 6.167, 4.389], [9.086, 4.984, 1.796], [2.448, 2.52, 10.328], [7.424, 0.88, 10.268], [10.039, 0.149, 8.943], [6.013, 4.041, 8.272], [2.752, 5.501, 9.722], [3.363, 10.582, 0.926], [1.169, 1.999, 7.348], [0.664, 2.867, 2.323], [6.008, 1.002, 7.521], [0.04, 6.826, 10.503], [10.24, 0.214, 3.586], [7.07, 3.877, 10.388]]}}, "structure_relaxed_by_dft": {"cubic_cell_side_angstrom": 10.673, "positions_angstrom": {"Al": [[4.061, 9.376, 7.282], [9.584, 8.042, 2.135]], "O": [[0.481, 5.345, 4.887], [0.325, 8.234, 0.706], [2.106, 1.234, 6.315], [0.69, 3.27, 6.452], [2.894, 4.374, 5.754], [9.484, 9.52, 8.218], [7.762, 4.679, 0.888], [4.437, 8.28, 8.573], [9.701, 6.338, 1.039], [10.239, 3.885, 1.721], [6.172, 10.496, 3.998], [3.37, 9.279, 10.658], [0.454, 10.476, 10.135], [10.513, 1.585, 2.848], [8.024, 8.446, 10.057], [3.43, 10.642, 4.41], [1.248, 5.894, 10.244], [2.468, 9.347, 6.505], [5.263, 8.908, 6.119], [5.672, 8.155, 0.383], [1.476, 3.351, 3.687], [8.98, 6.497, 5.658], [3.017, 4.037, 10.33], [5.191, 4.986, 7.259], [1.858, 2.342, 8.842], [0.761, 10.42, 4.589], [2.819, 5.573, 8.115], [7.603, 4.146, 8.802], [3.704, 6.61, 10.44], [8.95, 0.932, 9.876], [4.637, 8.321, 3.733], [10.583, 1.112, 7.799], [1.907, 10.427, 1.633], [9.943, 7.103, 9.099], [4.521, 0.363, 7.474], [8.777, 0.329, 4.273], [5.88, 2.579, 7.544], [7.058, 0.575, 6.351], [8.868, 5.341, 3.319], [6.419, 6.802, 5.24], [3.853, 6.702, 5.796], [1.498, 2.499, 1.016], [4.482, 10.467, 2.075], [7.961, 8.917, 5.328], [3.468, 1.29, 0.044], [7.078, 2.331, 0.198], [7.075, 10.437, 0.735], [7.74, 7.571, 7.582], [10.165, 9.866, 2.213], [5.522, 4.165, 9.831], [10.315, 7.467, 3.56], [6.604, 0.475, 8.946], [7.891, 8.239, 1.939]], "Si": [[7.721, 7.456, 5.953], [7.107, 8.812, 0.666], [4.681, 9.969, 3.619], [4.339, 8.076, 10.134], [3.693, 5.405, 6.741], [2.182, 10.522, 5.459], [8.752, 8.152, 8.676], [0.602, 9.861, 0.932], [7.43, 10.41, 5.019], [5.021, 7.649, 5.185], [1.399, 4.053, 5.192], [9.867, 6.16, 4.371], [9.078, 4.972, 1.772], [2.451, 2.528, 10.36], [7.388, 0.869, 10.277], [10.024, 0.174, 8.963], [6.015, 4.007, 8.239], [2.765, 5.514, 9.739], [3.384, 10.586, 0.921], [1.188, 2.014, 7.376], [0.664, 2.864, 2.349], [5.981, 0.963, 7.524], [0.019, 6.843, 10.481], [10.235, 0.215, 3.619], [7.052, 3.857, 10.357]]}}, "run_times": ["a learned potential's quench at 7 K/ps in LAMMPS, 4 melts to a run, 4 runs (399 to 401 atoms): 4,412 to 4,621 s each on 4 vCPUs (AMD EPYC).", "a learned potential's quench of 6 small cells in LAMMPS (80 atoms): 240 s on 4 vCPUs (AMD EPYC).", "r²SCAN relaxation, 6 runs (80 to 82 atoms): 17 to 123 s each on 16 vCPUs (AMD EPYC, Intel Xeon).", "r²SCAN single point, 6 runs (80 to 82 atoms): 6 to 12 s each on 16 vCPUs (AMD EPYC).", "HSE06 single point, 6 runs (80 to 82 atoms): 13 to 43 s each on 16 vCPUs (AMD EPYC, Intel Xeon)."]}